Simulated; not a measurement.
{"series": "Guests in V₂AlC, on the C site", "what_changes": "the guest", "about": "These values are gathered from the members' own records, and the series may have further members that aren't given here. A pair of members is compared in the methods that have both. The methods disagree on it if two put it in opposite orders, each by more than any stated margin, and it's otherwise too close to tell if one is within that margin. Signs are counted likewise. A percentage is null where the mean size is within the margin. Agreement between methods doesn't show that they're right.", "quantities": [{"quantity": "the solution energy from the guest's element, with the replaced atom going to its own pure element, in eV", "methods_and_checks": ["Calculated in the DFT code at 0 K, at r²SCAN's structures, which began from a learned potential's search. The other methods are single points. These solution energies haven't been checked against measurements."], "members": [{"member": "Be", "r²SCAN": 3.29, "PBEsol": 3.29, "RPBE": 3.06, "optB86b-vdW": 3.2}, {"member": "Si", "r²SCAN": 4.21, "PBEsol": 3.96, "RPBE": 3.86, "optB86b-vdW": 3.97}, {"member": "Mn", "r²SCAN": 5.45, "PBEsol": 4.89, "RPBE": 4.71, "optB86b-vdW": 4.77}, {"member": "Fe", "r²SCAN": 5.2, "PBEsol": 4.53, "RPBE": 4.42, "optB86b-vdW": 4.45}, {"member": "Co", "r²SCAN": 4.76, "PBEsol": 4.44, "RPBE": 4.25, "optB86b-vdW": 4.35}, {"member": "Ni", "r²SCAN": 4.86, "PBEsol": 4.74, "RPBE": 4.49, "optB86b-vdW": 4.63}, {"member": "Cu", "r²SCAN": 5.98, "PBEsol": 5.91, "RPBE": 5.68, "optB86b-vdW": 5.76}, {"member": "Zn", "r²SCAN": 5.97, "PBEsol": 5.86, "RPBE": 5.72, "optB86b-vdW": 5.73}, {"member": "Ga", "r²SCAN": 5.52, "PBEsol": 5.36, "RPBE": 5.29, "optB86b-vdW": 5.28}, {"member": "Ge", "r²SCAN": 5.12, "PBEsol": 4.84, "RPBE": 4.84, "optB86b-vdW": 4.81}, {"member": "Ru", "r²SCAN": 5.75, "PBEsol": 5.8, "RPBE": 5.33, "optB86b-vdW": 5.62}, {"member": "Rh", "r²SCAN": 5.24, "PBEsol": 5.3, "RPBE": 4.87, "optB86b-vdW": 5.14}, {"member": "Pd", "r²SCAN": 6.0, "PBEsol": 5.92, "RPBE": 5.59, "optB86b-vdW": 5.8}, {"member": "Ag", "r²SCAN": 8.16, "PBEsol": 7.94, "RPBE": 7.68, "optB86b-vdW": 7.81}, {"member": "Cd", "r²SCAN": 9.0, "PBEsol": 8.79, "RPBE": 8.58, "optB86b-vdW": 8.61}, {"member": "In", "r²SCAN": 9.16, "PBEsol": 8.96, "RPBE": 8.78, "optB86b-vdW": 8.81}, {"member": "Sn", "r²SCAN": 9.04, "PBEsol": 8.75, "RPBE": 8.5, "optB86b-vdW": 8.61}, {"member": "Sb", "r²SCAN": 8.76, "PBEsol": 8.28, "RPBE": 8.16, "optB86b-vdW": 8.2}, {"member": "Os", "r²SCAN": 6.36, "PBEsol": 6.42, "RPBE": 5.9, "optB86b-vdW": 6.19}, {"member": "Ir", "r²SCAN": 5.43, "PBEsol": 5.54, "RPBE": 5.04, "optB86b-vdW": 5.33}, {"member": "Pt", "r²SCAN": 5.5, "PBEsol": 5.55, "RPBE": 5.11, "optB86b-vdW": 5.38}, {"member": "Au", "r²SCAN": 7.3, "PBEsol": 7.17, "RPBE": 6.84, "optB86b-vdW": 7.03}, {"member": "Bi", "r²SCAN": 10.7, "PBEsol": 10.23, "RPBE": 10.05, "optB86b-vdW": 10.08}], "agreement": {"margin": 0.05, "PBEsol against r²SCAN": {"on_each_member's_sign": {"agree": 23, "disagree": 0}, "on_each_pair's_order": {"agree": 239, "disagree": 4, "too_close_to_tell": 10}, "mean_difference": -0.187, "mean_absolute_difference_as_percent_of_the_mean_size": 3.4, "mean_absolute_difference_in_changes_between_members_as_percent_of_their_mean_size": 11.6}, "RPBE against r²SCAN": {"on_each_member's_sign": {"agree": 23, "disagree": 0}, "on_each_pair's_order": {"agree": 239, "disagree": 4, "too_close_to_tell": 10}, "mean_difference": -0.435, "mean_absolute_difference_as_percent_of_the_mean_size": 6.8, "mean_absolute_difference_in_changes_between_members_as_percent_of_their_mean_size": 8.1}, "optB86b-vdW against r²SCAN": {"on_each_member's_sign": {"agree": 23, "disagree": 0}, "on_each_pair's_order": {"agree": 239, "disagree": 3, "too_close_to_tell": 11}, "mean_difference": -0.313, "mean_absolute_difference_as_percent_of_the_mean_size": 4.9, "mean_absolute_difference_in_changes_between_members_as_percent_of_their_mean_size": 10.2}}}]}